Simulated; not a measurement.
{"property": "segregation of a dopant, solute or vacancy to a planar fault", "host": "Ru", "host_structure": "hcp", "fault": "I1 stacking fault on (0 0 0 1)", "guest": "interstitial C", "series": ["Interstitials at the I1 stacking fault on (0 0 0 1) in hcp Ru"], "definition": "A segregation energy is that of the cell with the guest at a site, less that with it at the reference, 11.7 Å from the fault's middle. A negative one means that the fault binds the guest.", "method": "r²SCAN, with plane waves and PAW, in a fixed periodic cell of 132 sites, in which the faults lie 23 Å apart and the guest 9.4 Å from its images. The learned potential PET-MAD, which knows no charge, relaxed 12 starts, in the empty spheres near the fault and far from it. r²SCAN relaxed every atom from 3 starts, among them the potential's lowest forms, keeping each start's symmetry. The plane waves faded out smoothly about a cutoff of 450 eV, with Gaussian smearing of 0.2 eV, and energies are taken to zero width. It was relaxed on 4×4×1 k-points, and its energy is on 7×7×2. The DFT code's search for lower electronic states ran on each final structure, on the coarser mesh, and included magnetic ones. PBEsol and RPBE repeated the main sites as single points on r²SCAN's structures, at 390 and 390 eV. The structures were scaled by 0.996 for PBEsol and 1.011 for RPBE, which brings the pure host to that functional's own volume. There is no spin–orbit coupling, and no vibration or temperature. Neighbours are listed out to 3.22 Å, or to 1.22 times the nearest one's distance if that is more.", "known_errors": "These segregation energies haven't been checked against measurements. Wider or longer cells, or denser k-meshes, moved the energies of ten substitutional solutes in nonmagnetic elemental metals by 0.005 eV (5%) on average, and at most by 0.02. Larger cells weren't tried in compounds. A search with three times the starts and no symmetry changed one of 13 cases drawn at random, none of them an interstitial, by over 0.01 eV. That was Ni in TiN, by 0.06, which can leave its site in several directions. A metal's expansion is an estimate, corrected by the finer mesh's stress and a guessed stiffness, and can differ by 0.05 Å from its relaxed structure's.", "segregation_energy_on_the_lowest_site_found_in_the_fault's_own_layers_eV": {"r2SCAN": -0.901, "PBEsol": -0.864, "RPBE": -0.813}, "agreement": "The methods agree on the sign. They span 0.088, or 10% of their mean size.", "sites": [{"height_ang": 0.95, "segregation_energy_eV": {"r2SCAN": -0.901, "PBEsol": -0.864, "RPBE": -0.813}, "r2SCAN": {"neighbours_ang": "3 Ru at 1.976, 1 Ru at 2.055, 2 Ru at 2.060, 1 Ru at 3.165", "bader_charge_e": -0.9, "segregation_on_the_coarser_mesh_eV": -0.878}}, {"height_ang": -3.21, "segregation_energy_eV": {"r2SCAN": -0.04}, "r2SCAN": {"neighbours_ang": "3 Ru at 1.986, 3 Ru at 2.003", "bader_charge_e": -0.89, "segregation_on_the_coarser_mesh_eV": -0.041}}, {"height_ang": -11.74, "role": "the reference", "stands_at_eV": 0.0, "r2SCAN": {"neighbours_ang": "6 Ru at 1.998", "bader_charge_e": -0.9}}], "relaxation_volume_at_the_reference_from_the_cell's_pressure_r2SCAN_ang3": 8.0, "clean_fault_r2SCAN": {"energy_mJ_per_m2": 353, "expansion_along_the_normal_ang": 0.04, "volume_for_each_site_ang3": 13.52}, "perfect_crystal_r2SCAN": {"space_group": "P6_3/mmc (194)", "unstrained_cell_to_which_the_indices_refer": {"a_ang": 2.704, "b_ang": 2.704, "c_ang": 4.263, "alpha": 90.0, "beta": 90.0, "gamma": 120.0}, "bulk_modulus_at_fixed_shape_and_sites_GPa": 338}, "structures_r2SCAN": {"about": "The atoms are those nearest the guest, in Å from it, with z along the fault's normal.", "cell_ang": [[8.113, -4.684, 0.0], [0.0, 9.368, 0.0], [-1.352, 0.781, 23.483]], "at_a_height_of_0.95_ang": ["C 0.000 0.000 0.000", "Ru -1.458 0.842 -1.032", "Ru -0.002 -1.687 -1.029", "Ru 1.460 0.845 -1.029", "Ru 1.407 -0.813 1.257", "Ru -1.414 -0.812 1.259", "Ru -0.004 1.630 1.259", "Ru 0.005 -0.003 -3.165", "Ru 0.005 3.168 -0.978", "Ru -2.741 -1.588 -0.978", "Ru 2.748 -1.586 -0.977", "Ru 2.720 1.575 1.240", "Ru -0.004 -3.143 1.240", "Ru -2.728 1.575 1.240", "Ru -0.005 -1.567 3.354", "Ru 1.354 0.787 3.354", "Ru -1.366 0.789 3.353", "Ru -2.709 -0.009 -3.134", "Ru -1.346 2.351 -3.134", "Ru 1.358 2.351 -3.134", "Ru -1.357 -2.351 -3.134", "Ru 2.719 -0.007 -3.134", "Ru 1.366 -2.351 -3.134", "Ru -2.712 3.110 -0.943", "Ru -1.342 -3.902 -0.944", "Ru 2.709 3.113 -0.944", "Ru 4.052 0.788 -0.943", "Ru 1.343 -3.903 -0.943", "Ru 2.699 -3.110 1.226", "Ru -2.707 -3.112 1.225"], "at_the_reference": ["C 0.000 0.000 0.000", "Ru -1.437 0.830 1.108", "Ru 1.437 -0.830 -1.108", "Ru -1.442 -0.829 -1.108", "Ru -0.003 1.664 -1.108", "Ru 0.003 -1.664 1.108", "Ru 1.442 0.829 1.108", "Ru -2.731 -1.580 1.088", "Ru 2.731 1.580 -1.088", "Ru -0.003 -3.156 -1.088", "Ru 0.003 3.156 1.088", "Ru 2.737 -1.580 1.089", "Ru -2.737 1.580 -1.089", "Ru -1.353 -0.790 3.218", "Ru -0.008 -1.567 -3.218", "Ru 0.008 1.567 3.218", "Ru 1.353 0.790 -3.218", "Ru 1.369 -0.790 3.219", "Ru -1.369 0.790 -3.219", "Ru 4.050 -0.786 -1.069", "Ru -2.706 3.114 1.069", "Ru 2.706 -3.114 -1.069", "Ru -4.050 0.786 1.069", "Ru -2.711 -3.115 -1.069", "Ru -1.342 -3.905 1.069", "Ru 1.342 3.905 -1.069", "Ru 2.711 3.115 1.069", "Ru -1.347 3.905 -1.068", "Ru 1.347 -3.905 1.068", "Ru 2.710 -1.565 -3.232"]}, "run_times": ["r²SCAN relaxation of the perfect crystal, in the DFT code (2 atoms): 19 s on 8 vCPUs (AMD EPYC).", "r²SCAN relaxation of a fault, with single points of it and of the perfect crystal, in the DFT code (11 atoms): 214 s on 16 vCPUs (AMD EPYC).", "a search of a guest's sites and forms on the learned potential PET-MAD (132 atoms): 60 s on 16 vCPUs (AMD EPYC).", "r²SCAN runs of the wide cell without a guest, in the DFT code, 2 runs (132 atoms): 201 to 324 s each on 16 vCPUs (AMD EPYC, Intel Xeon).", "r²SCAN relaxation and single point of a guest at one site, in the DFT code, 3 runs (133 atoms): 1,824 to 2,651 s each on 16 vCPUs (AMD EPYC).", "PBEsol search for the perfect crystal's volume, in the DFT code (2 atoms): 7 s on 8 vCPUs (AMD EPYC).", "PBEsol single points on r²SCAN's structures, in the DFT code, 2 runs (133 atoms): 1,014 to 1,253 s each on 16 vCPUs (AMD EPYC).", "RPBE search for the perfect crystal's volume, in the DFT code (2 atoms): 9 s on 8 vCPUs (AMD EPYC).", "RPBE single points on r²SCAN's structures, in the DFT code, 2 runs (133 atoms): 868 to 986 s each on 16 vCPUs (AMD EPYC)."]}